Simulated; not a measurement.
{"formula": "LaYIr4Si4", "space_group": "P4/mmm", "property": "orbital make-up of the electronic states", "method": {"name": "r²SCAN, with Löwdin's projections of the states", "program": "our DFT code", "known_error": "In our tests on 61 crystals, our DFT code and VASP agreed within 0.05 eV on a centre and 1 point on a share nine times in ten, but another choice of orbitals often changes a share by 10 to 60% of itself, and typically moves a centre by 0.1 eV, or by 0.3 for an early metal's d and 0.7 for a metal's p."}, "notes": ["Our DFT code projects the states on free atoms' orbitals, made orthogonal by Löwdin's method, and our own script averages over energy, so counts and shares are approximate.", "A shell's centre is the mean energy of the middle 80% of its filled states, over all its element's atoms, and its marks are the means around their 10% and 90% points. Its count includes its share of the bonds, so a formally empty shell has one too.", "Energies are from the Fermi level, and states are counted down to −12 eV, or −17 for La 5d, Y 4d and Si 3p. A shell may have gaps between its marks, so its centre is a mean and needn't be a level. Weight in a distant band can pull a mark far out, and the centre too.", "Densities of states are of both spins, and are converged to about 5%, except beside narrow peaks and in dips. Those at the Fermi level are averaged over about 0.1 eV, so beside a steep edge they take in its tail.", "The rest of the states lies in shells that aren't named, such as most elements' outer s, or in no orbital, as between the atoms. Most metals' empty p shells aren't projected on, so their neighbours' counts and shares take in part of that weight.", "The d shells of La and Y are wide enough to take in part of the neighbours' states, so their weight in the filled states and at the Fermi level can be too high.", "The f shell of La is empty in the free atom, so its count is mixed in from other states, and its weight in the filled states and at the Fermi level depends much on the projection.", "These states are calculated without spin–orbit coupling, which would split Ir 5d."], "values": {"filled_shells": {"La 5d": {"electrons_per_atom": 2.3, "centre_eV": -3.33, "lower_mark_eV": -8.6, "upper_mark_eV": -0.6}, "La 4f": {"electrons_per_atom": 0.2, "centre_eV": -2.36, "lower_mark_eV": -6.0, "upper_mark_eV": -0.3}, "Y 4d": {"electrons_per_atom": 2.1, "centre_eV": -3.18, "lower_mark_eV": -8.5, "upper_mark_eV": -0.5}, "Ir 5d": {"electrons_per_atom": 8.1, "centre_eV": -3.85, "lower_mark_eV": -6.5, "upper_mark_eV": -1.8}, "Si 3p": {"electrons_per_atom": 2.8, "centre_eV": -4.55, "lower_mark_eV": -7.5, "upper_mark_eV": -1.5}}, "states_at_the_fermi_level_per_eV_per_atom": 0.35, "mean_states_per_eV_per_atom_in_ranges_from_the_fermi_level": {"−1.5 to 0 eV": 0.37, "−0.3 to 0 eV": 0.26, "0 to 0.3 eV": 0.34, "0 to 1.5 eV": 0.5}, "shares_at_the_fermi_level_percent": {"Ir 5d": 31, "Si 3p": 21, "Y 4d": 16, "La 5d": 15, "La 4f": 2, "the rest": 15}, "states_at_the_fermi_level_per_eV_per_atom_of_its_element": {"La 5d": 0.53, "La 4f": 0.086, "Y 4d": 0.55, "Ir 5d": 0.27, "Si 3p": 0.18}}, "structure": {"cell": {"a": 4.092, "c": 10.162}, "sites": [["La", "1a", 0, 0, 0], ["Y", "1d", 0.5, 0.5, 0.5], ["Ir", "4i", 0, 0.5, 0.2568], ["Si", "2g", 0, 0, 0.3806], ["Si", "2h", 0.5, 0.5, 0.1327]], "relaxed_in": "r²SCAN", "starting_structure": "a guess, made by putting other elements into another crystal's structure, and relaxing or resizing it with learned potentials"}, "ground_state": {"method": "r²SCAN", "program": "our DFT code", "energy_above_hull_meV_per_atom": 0, "magnetic_order": "none"}, "notes_on_the_results": {"notes": ["Within 1.5 eV of the Fermi level the density of states, per eV and atom and averaged over about 0.1 eV, is highest (0.98) at +1.10 eV. It stays above half of that from +0.93 to +1.33 eV. Within 1.5 eV of the Fermi level it is lowest (0.23) at −0.25 eV."]}, "run_times": {"this_property": ["Our DFT code, r²SCAN single point with density of states (10 atoms, 324 k-points, 1,792-point k-mesh for the density of states): 14 s on 16 vCPUs (AMD EPYC)."]}}